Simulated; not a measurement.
{"formula": "GdTa6Cl18", "space_group": "R-3", "property": "band gap", "method": {"name": "HSE06, without phonons or spin–orbit coupling, but for the values that name the coupling", "program": "dft", "known_error": "We have no test on such crystals, and in our tests on other compounds of early transition metals HSE06 was usually wider than the measured gap, mostly an edge of absorption, by 0.4 to 1.0 eV."}, "notes": ["The least direct gap is taken within one spin.", "That is with the moments along c, and is only an estimate, since a magnet's band edges may be other states in the two methods.", "Coordinates of k are in the reciprocal axes of the conventional cell.", "The remaining notes are on the crystal's structure and ground state.", "r²SCAN+rVV10 can choose the wrong magnetic order, or give one to a crystal that really has none."], "caution": "The crystal's structure or ground state is in some doubt; see the notes after the results.", "values": {"band_gap_eV": 0.63, "gap_type": "between opposite spins", "valence_top_at": "zone-boundary point k = (0, 0, 1.5)", "conduction_bottom_at": "Γ", "least_direct_gap_eV": 1.84, "least_direct_gap_at": "zone-boundary point k = (0, 0, 1.5)", "band_gap_with_spin_orbit_eV": 0.63}, "structure": {"cell": {"a": 9.24, "c": 25.341}, "sites": [["Gd", "3a", 0, 0, 0], ["Ta", "18f", 0.0391, 0.1977, 0.5468], ["Cl", "18f", 0.033, 0.2515, 0.9393], ["Cl", "18f", 0.0569, 0.2472, 0.1672], ["Cl", "18f", 0.0457, 0.2324, 0.39]], "relaxed_in": "r²SCAN+rVV10", "starting_structure": "a guess, made by putting other elements into another crystal's structure, and relaxing or resizing it with learned potentials"}, "ground_state": {"method": "r²SCAN+rVV10", "program": "dft", "energy_above_hull_meV_per_atom": 0, "band_gap_eV": 0.22, "band_gap_with_spin_orbit_eV": 0.22, "magnetic_order": "ferromagnetic", "kind_of_order_is_decided_in_this_method": false}, "notes_on_the_results": {"notes": ["The valence top is in the majority spin, and the conduction bottom in the other.", "Spin–orbit coupling doesn't change the gap in r²SCAN+rVV10 on this structure, and so is taken not to change HSE06's.", "The remaining notes are on the crystal's structure and ground state.", "The magnetic order is undecided, since the lowest states are too close to rank with confidence. The spins lie 9.2 Å or more apart and hardly couple, so they would be paramagnetic at all but the lowest temperatures."]}, "run_times": {"this_property": ["HSE06 single point with band energies (25 atoms, 16 k-points, bands at 3 k-points, spin-polarised): 3.0 min on 16 vCPUs (Intel Xeon).", "HSE06 single point with band energies (25 atoms, 16 k-points, bands at 3 k-points, spin-polarised): 2.0 min on 32 vCPUs (Intel Xeon).", "PBEsol+U single point, 2 runs (25 atoms, 9 k-points, spin-polarised): 22 s each on 4 vCPUs (Intel Xeon).", "PBEsol+U search for the lowest filling of the orbitals (25 atoms, 9 k-points, spin-polarised, light settings): 69 s on 4 vCPUs (Intel Xeon).", "Together these used 2.0 vCPU-hours."]}}